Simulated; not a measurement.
{"property": "segregation of a dopant, solute or vacancy to a planar fault", "host": "Ru", "host_structure": "hcp", "fault": "top of the slip by 1/3[-1 2 -1 0] on (1 0 -1 0)", "guest": "S on a site of Ru", "series": ["Guests on sites of Ru at the top of the slip by 1/3[-1 2 -1 0] on (1 0 -1 0) in hcp Ru"], "definition": "A segregation energy is that of the cell with the guest at a site, less that with it at the reference, 10.2 Å from the fault's middle. A negative one means that the fault binds the guest. The crystal has slipped by 0.40 of the vector, where its energy is highest, so a negative one lowers the barrier to slip.", "method": "r²SCAN, with plane waves and PAW, in a fixed periodic cell of 144 sites, in which the faults lie 21 Å apart and the guest 10.1 Å from its images. The learned potential PET-MAD, which knows no charge, relaxed 15 starts, with the guest or its neighbours pushed off each site. r²SCAN relaxed every atom, from each ideal site and from a form off it, keeping each start's symmetry, with each atomic plane's centre held sideways. The plane waves faded out smoothly about a cutoff of 450 eV, with Gaussian smearing of 0.2 eV, and energies are taken to zero width. It was relaxed on 4×4×1 k-points, and its energy is on 6×6×2. The DFT code's search for lower electronic states ran on each final structure, on the coarser mesh, and included magnetic ones. PBEsol and RPBE repeated the main sites as single points on r²SCAN's structures, at 360 and 360 eV. The structures were scaled by 0.996 for PBEsol and 1.011 for RPBE, which brings the pure host to that functional's own volume. There is no spin–orbit coupling, and no vibration or temperature. Neighbours are listed out to 3.22 Å, or to 1.22 times the nearest one's distance if that is more. As the guest left the centre of a far site, it was also pushed that way at each site where it had stayed at the centre, and the opposite way to its move at every site, and relaxed again.", "known_errors": "These segregation energies haven't been checked against measurements. Wider or longer cells, or denser k-meshes, moved the energies of ten substitutional solutes in nonmagnetic elemental metals by 0.005 eV (5%) on average, and at most by 0.02. Larger cells weren't tried in compounds. A search with three times the starts and no symmetry changed one of 13 cases drawn at random, none of them an interstitial, by over 0.01 eV. That was Ni in TiN, by 0.06, which can leave its site in several directions. A metal's expansion is an estimate, corrected by the finer mesh's stress and a guessed stiffness, and can differ by 0.05 Å from its relaxed structure's.", "doubts": ["Some of these results are doubtful; see the notes after them."], "segregation_energy_on_the_site_nearest_the_fault's_middle_eV": {"r2SCAN": -0.93, "PBEsol": -0.904, "RPBE": -0.835}, "agreement": "The methods agree on the sign. They span 0.095, or 11% of their mean size.", "lowest_site_near_the_fault": {"height_ang": -1.73, "segregation_energy_eV": {"r2SCAN": -0.974, "PBEsol": -0.976, "RPBE": -0.867}}, "sites": [{"height_ang": -0.83, "segregation_energy_eV": {"r2SCAN": -0.93, "PBEsol": -0.904, "RPBE": -0.835}, "r2SCAN": {"without_the_guest": {"neighbours_ang": "1 Ru at 2.570, 4 Ru at 2.678, 2 Ru at 2.704, 2 Ru at 2.724, 2 Ru at 2.911, 2 Ru at 3.152", "bader_charge_e": 0.0}, "neighbours_ang": "1 Ru at 2.443, 2 Ru at 2.503, 1 Ru at 2.516, 2 Ru at 2.644, 1 Ru at 2.664, 1 Ru at 2.718, 1 Ru at 2.958", "move_off_the_site_ang": 0.37, "bader_charge_e": -0.58, "segregation_on_the_coarser_mesh_eV": -0.978}}, {"height_ang": -1.73, "segregation_energy_eV": {"r2SCAN": -0.974, "PBEsol": -0.976, "RPBE": -0.867}, "r2SCAN": {"without_the_guest": {"neighbours_ang": "1 Ru at 2.570, 2 Ru at 2.589, 2 Ru at 2.639, 4 Ru at 2.678, 2 Ru at 2.704", "bader_charge_e": 0.0}, "neighbours_ang": "1 Ru at 2.396, 1 Ru at 2.426, 2 Ru at 2.473, 1 Ru at 2.606, 1 Ru at 2.763, 4 Ru at 2.799, 1 Ru at 2.963", "move_off_the_site_ang": 0.19, "bader_charge_e": -0.61, "segregation_on_the_coarser_mesh_eV": -1.037}}, {"height_ang": -3.2, "segregation_energy_eV": {"r2SCAN": -0.432}, "r2SCAN": {"without_the_guest": {"neighbours_ang": "2 Ru at 2.589, 4 Ru at 2.647, 2 Ru at 2.704, 4 Ru at 2.725", "bader_charge_e": 0.01}, "neighbours_ang": "1 Ru at 2.275, 2 Ru at 2.314, 1 Ru at 2.429, 1 Ru at 2.583, 2 Ru at 2.848, 2 Ru at 2.998, 1 Ru at 3.010", "move_off_the_site_ang": 0.64, "bader_charge_e": -0.53, "segregation_on_the_coarser_mesh_eV": -0.439}}, {"height_ang": -8.68, "segregation_energy_eV": {"r2SCAN": -0.02}, "r2SCAN": {"without_the_guest": {"neighbours_ang": "6 Ru at 2.642, 2 Ru at 2.696, 4 Ru at 2.704", "bader_charge_e": 0.0}, "neighbours_ang": "2 Ru at 2.354, 4 Ru at 2.535, 1 Ru at 2.808, 1 Ru at 2.815, 2 Ru at 2.979, 2 Ru at 3.156", "move_off_the_site_ang": 0.48, "bader_charge_e": -0.56, "segregation_on_the_coarser_mesh_eV": -0.021}}, {"height_ang": 10.25, "role": "the reference", "stands_at_eV": 0.0, "r2SCAN": {"without_the_guest": {"neighbours_ang": "6 Ru at 2.642, 6 Ru at 2.705", "bader_charge_e": 0.0}, "neighbours_ang": "2 Ru at 2.358, 4 Ru at 2.531, 1 Ru at 2.812, 1 Ru at 2.820, 2 Ru at 2.987, 1 Ru at 3.161, 1 Ru at 3.166", "move_off_the_site_ang": 0.48, "bader_charge_e": -0.56}}], "relaxation_volume_at_the_reference_from_the_cell's_pressure_r2SCAN_ang3": 1.5, "clean_fault_r2SCAN": {"energy_mJ_per_m2": 1213, "expansion_along_the_normal_ang": 0.19, "volume_for_each_site_ang3": 13.62}, "perfect_crystal_r2SCAN": {"space_group": "P6_3/mmc (194)", "unstrained_cell_to_which_the_indices_refer": {"a_ang": 2.704, "b_ang": 2.704, "c_ang": 4.263, "alpha": 90.0, "beta": 90.0, "gamma": 120.0}, "bulk_modulus_at_fixed_shape_and_sites_GPa": 338}, "structures_r2SCAN": {"about": "The atoms are those nearest the guest, in Å from it, with z along the fault's normal.", "cell_ang": [[5.409, -8.525, 0.0], [5.409, 8.525, 0.0], [0.27, 0.0, 21.272]], "at_a_height_of_-0.83_ang": ["S 0.000 0.000 0.000", "Ru 1.254 0.000 -2.096", "Ru 1.222 2.120 -0.529", "Ru 1.222 -2.120 -0.529", "Ru -1.488 0.000 -2.029", "Ru -1.463 2.140 -0.520", "Ru -1.463 -2.140 -0.520", "Ru 2.633 0.000 0.403", "Ru 0.135 0.000 2.715", "Ru -2.934 0.000 0.373", "Ru -1.230 2.228 2.009", "Ru -1.230 -2.228 2.009", "Ru 1.525 2.195 2.026", "Ru 1.525 -2.195 2.026", "Ru -0.126 2.131 -2.811", "Ru -0.126 -2.131 -2.811", "Ru -2.528 0.000 2.885", "Ru 2.857 0.000 2.906", "Ru -0.133 4.280 0.351", "Ru -0.133 -4.280 0.351", "Ru 2.589 2.136 -2.824", "Ru 2.589 -2.136 -2.824", "Ru -0.123 0.000 -4.391", "Ru 3.937 0.000 -2.035", "Ru 3.931 -2.129 -0.548", "Ru 3.931 2.129 -0.548", "Ru -2.826 -2.134 -2.818", "Ru -2.826 2.134 -2.818", "Ru -4.183 0.000 -2.036", "Ru 0.147 2.129 4.344"], "at_the_reference": ["S 0.000 0.000 0.000", "Ru -1.378 0.000 1.913", "Ru 1.384 0.000 1.910", "Ru -1.347 -2.121 0.282", "Ru -1.347 2.121 0.282", "Ru 1.355 -2.122 0.281", "Ru 1.355 2.122 0.281", "Ru -2.765 0.000 -0.508", "Ru 2.774 0.000 -0.509", "Ru 0.004 -2.158 -2.064", "Ru 0.004 2.158 -2.064", "Ru -1.359 0.000 -2.854", "Ru 1.367 0.000 -2.855", "Ru 0.004 -2.143 2.646", "Ru 0.004 2.143 2.646", "Ru -2.696 -2.136 -2.053", "Ru -2.696 2.136 -2.053", "Ru 2.703 -2.136 -2.053", "Ru 2.703 2.136 -2.053", "Ru 0.003 0.000 4.208", "Ru 0.004 4.244 -0.483", "Ru 0.004 -4.244 -0.483", "Ru -2.707 -2.135 2.655", "Ru -2.707 2.135 2.655", "Ru 2.714 -2.135 2.654", "Ru 2.714 2.135 2.654", "Ru -4.048 0.000 1.863", "Ru 4.057 0.000 1.863", "Ru -1.350 -4.259 1.858", "Ru -1.350 4.259 1.858"]}, "notes_on_the_results": {"doubts": ["The guest lies 0.48 Å off its site at the reference, and not every direction was tried at each site. "]}, "run_times": ["r²SCAN relaxation of the perfect crystal, in the DFT code (2 atoms): 19 s on 8 vCPUs (AMD EPYC).", "r²SCAN single points of the perfect crystal, in the DFT code (18 atoms): 277 s on 8 vCPUs (AMD EPYC).", "r²SCAN relaxations and single points along a slip, in the DFT code (18 atoms): 1,127 s on 16 vCPUs (AMD EPYC).", "a search of a guest's sites and forms on the learned potential PET-MAD (144 atoms): 163 s on 16 vCPUs (AMD EPYC).", "r²SCAN runs of the wide cell without a guest, in the DFT code, 2 runs (144 atoms): 260 to 1,258 s each on 16 vCPUs (AMD EPYC).", "r²SCAN relaxation and single point of a guest at one site, in the DFT code, 15 runs (144 atoms): 1,641 to 6,256 s each on 16 vCPUs (AMD EPYC, Intel Xeon, Intel Xeon 6975P-C, Intel Xeon Platinum 8488C).", "PBEsol search for the perfect crystal's volume, in the DFT code (2 atoms): 7 s on 8 vCPUs (AMD EPYC).", "PBEsol single points on r²SCAN's structures, in the DFT code, 3 runs (144 atoms): 514 to 1,967 s each on 16 vCPUs (AMD EPYC, Intel Xeon, Intel Xeon Platinum 8488C).", "RPBE search for the perfect crystal's volume, in the DFT code (2 atoms): 9 s on 8 vCPUs (AMD EPYC).", "RPBE single points on r²SCAN's structures, in the DFT code, 3 runs (144 atoms): 732 to 1,066 s each on 16 vCPUs (Intel Xeon, Intel Xeon 6975P-C)."]}